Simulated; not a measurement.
{"material": "Pm-3m ZrRu(110) on R-3m LaCuO₂(01-12)", "family": "metals on semiconductors and insulators", "design": {"substrate": "LaCuO2", "film": "ZrRu", "fit": 1}, "method": "One abrupt interface between two stoichiometric slabs in vacuum, at 0 K, with the film strained to the substrate. Indices are on the axes of each space group's standard setting. Each crystal was relaxed beforehand in r²SCAN+rVV10 in VASP. The learned potential PET-MAD ranked its faces and endings, and with D3 chose the arrangement, and but for magnetic metals and some other magnets set the film's thinning and inner displacements and each slab's far face, which DFT holds as they are. r²SCAN+rVV10 in our DFT code (PAW, 480 eV, dipole correction) relaxed up to 6 Å on each side of the interface, and the same atoms of each slab alone, for up to three pairs of endings. The values are those of the pair with the highest work of separation less the cost of its two cuts, which is the potential's less what the bare slabs gain in DFT. Band edges are those of the unstrained bulk crystals in HSE06, plus any spin–orbit shift from r²SCAN in VASP, lined up by the atoms' potentials in each slab's middle, and followed to the interface along any field there.", "check_against_measurements": {"summary": "The barriers were compared with published measurements on 249 pairs, whatever face was measured and with a pair's two barriers related by its measured gap, and were 0.45 eV off for electrons and 0.53 for holes (root mean square), with the largest misses on wide gaps. Their differences between two substrates under one metal beat predicting none, though for electrons only narrowly without the gaps of over 5 eV, but those between two metals on one substrate didn't: they were 0.44 eV off against 0.38, though 70% of those measured at 0.2 eV or more had the right sign. The works were compared with those of 62 pairs, mostly from liquid drops on ceramics or glass and then raised by 28% (the median by which the solid metals' calculated surface energies exceed their liquids' measured surface tensions), and were 0.76 J/m² too high on average, most of all on nitrides, SiC and diamond, and their differences were worse than predicting none (1.04 against 0.54 J/m²). The dipole is unchecked. Where two metals' barriers were calculated to differ by 0.65 eV or more, the measured difference was typically a third of that, so a ranking of metals is the calculation's, and may not hold in real contacts. The 25 electron barriers that were calculated at 0.6 eV or less, with 1.5 eV or more for holes, were 0.5 eV too low on average. About a fifth of the library was added after this comparison: most of its magnets, ordered alloys and semimetals, every crystal of over 24 atoms, and those with Pr, Nd or a noble gas. Eleven electron barriers with those metals, seven of them Cr's, were then 0.77 eV off, or 0.43 without Cr on BN, which was 2.2 eV too low. Three more were stopped unfinished.", "properties": {"electron barrier": {"bar": "missed, with an error in a change of substrate of 0.63 eV, against a bar of 0.40 and 1.31 for predicting no change", "least_change_taken_as_resolved": "0.65 eV"}, "hole barrier": {"bar": "missed, with an error in a change of substrate of 0.80 eV, against a bar of 0.40 and 1.71 for predicting no change", "least_change_taken_as_resolved": "0.8 eV"}}, "failed": {"a barrier's change between two metals on one substrate": "an error of 0.44 eV, against a bar of 0.40 and 0.38 for predicting no change", "work of separation": "an error in a change of 1.04 J/m², against a bar of 0.45 and 0.54 for predicting no change"}}, "known_limit": "Against measurements of liquid metals on crystals with a gap, this method's works of separation did worse than predicting no change. They are those of ideal, clean faces, and can be many times the measured ones, above all on diamond, SiC and nitrides. Our DFT code often warns that a k-mesh, which is shifted off Γ, lacks the crystal's symmetry. For 107 bulk crystals with that warning, the HSE06 gaps were within 0.1 eV of VASP's. Its effect on the slabs is untested.", "warnings": ["Nothing tests how far the two crystals would react in time, or whether this interface could be grown. Other faces, endings or oxygen contents can give very different values."], "caution": "Some of these results are doubtful; see the notes after them.", "substrate": {"formula": "LaCuO2", "space_group": "R-3m", "lattice_lengths_A": [3.832, 3.832, 16.906], "face": "(01-12)", "cells_in_the_ending": 1, "outer_planes_before_relaxing": "O, LaCu at 0.7 Å, O at 1.3 Å", "on_the_relaxed_bare_face": "each element's outermost atom lies at a depth of 0.0 Å for O, 0.5 Å for La and 0.6 Å for Cu", "hse06_gap_eV": 3.82, "r2scan_rvv10_gap_without_spin_orbit_coupling_eV": 2.72, "spin_orbit_coupling_included": true, "bare_ionisation_energy_eV": 5.32, "bare_electron_affinity_eV": 1.51}, "film": {"formula": "ZrRu", "space_group": "Pm-3m", "lattice_lengths_A": [3.254, 3.254, 3.254], "face": "(110)", "cells_in_the_ending": 1, "outer_planes_before_relaxing": "ZrRu, ZrRu at 2.3 Å", "on_the_relaxed_bare_face": "each element's outermost atom lies at a depth of 0.0 Å for Zr and 0.2 Å for Ru", "note": "The lattice lengths are the unstrained crystal's, and the bare levels the strained film's.", "bare_work_function_eV": 4.37}, "fit": "8 cells of ZrRu(110) on 5 of LaCuO₂(01-12), with [2-2-1] along [4-3-11], in 116.0 Å² and 200 atoms; the film is strained by +0.2% and −3.3% in the plane and +1.2% along its normal", "values": {"electron_barrier_eV": 1.14, "hole_barrier_eV": 2.68, "work_of_separation_J_per_m2": 1.82, "shortest_distance_across_A": 2.04, "interface_dipole_eV": 1.72}, "standard_errors": {}, "definitions": {"electron_barrier_eV": "The substrate's conduction edge less the Fermi level.", "hole_barrier_eV": "The Fermi level less the substrate's valence edge.", "work_of_separation_J_per_m2": "The energy to part the interface into two relaxed slabs, with the film still strained.", "shortest_distance_across_A": "The shortest distance between an atom of the substrate and one of the film.", "interface_dipole_eV": "How far joining raises the film's levels against the substrate's, from where a common vacuum level puts them."}, "search": ["the learned potential PET-MAD, with D3's dispersion, relaxed 32 placings, and has a work of separation of 2.05 J/m² for this one", "LaCuO₂ ends, before relaxing and in one cell of its face, in O, LaCu at 0.7 Å, O at 1.3 Å", "ZrRu ends, before relaxing and in one cell of its face, in ZrRu, ZrRu at 2.3 Å"], "other_endings": [], "bonding": "shortest distance across 2.04 Å (Zr–O, the film's atom first); contacts within 1.17 times their covalent radii and 0.7 Å of both atoms' shortest: Zr–O 6.0 per nm² at 2.04–2.36 Å, Ru–O 3.4 per nm² at 2.21–2.37 Å, Ru–Cu 4.3 per nm² at 2.53–2.60 Å, Zr–Cu 4.3 per nm² at 2.69–2.99 Å, Ru–La 0.9 per nm² at 3.04 Å, Zr–La 0.9 per nm² at 3.62 Å", "structure": {"cell_A": [[-7.664, 6.054, 0.0], [-3.832, -12.108, 0.0], [0.0, 0.0, 43.2]], "symbols": "O La Cu O O La Cu O O La Cu O O La Cu O O La Cu O O La Cu O O La Cu O O La Cu O O La Cu O O La Cu O O La Cu O O La Cu O O La Cu O O La Cu O O La Cu O O La Cu O O La Cu O O La Cu O O La Cu O O La Cu O O La Cu O O La Cu O O La Cu O O La Cu O O La Cu O O La Cu O O La Cu O O La Cu O O La Cu O O La Cu O Zr Ru Zr Ru Zr Ru Zr Ru Zr Ru Zr Ru Zr Ru Zr Ru Zr Ru Zr Ru Zr Ru Zr Ru Zr Ru Zr Ru Zr Ru Zr Ru Zr Ru Zr Ru Zr Ru Zr Ru Zr Ru Zr Ru Zr Ru Zr Ru Zr Ru Zr Ru Zr Ru Zr Ru Zr Ru Zr Ru Zr Ru Zr Ru Zr Ru Zr Ru Zr Ru Zr Ru Zr Ru Zr Ru Zr Ru Zr Ru", "substrate_atoms": 120, "positions_from_the_learned_potential_A": [[-7.66, -1.4, 7.58], [-5.74, -0.2, 8.06], [-7.66, -3.09, 8.15], [-3.83, -4.81, 8.66], [-5.74, -0.2, 10.41], [-7.66, -4.87, 11.05], [-5.74, -1.87, 11.08], [-5.75, -3.55, 11.72], [-7.66, -4.99, 13.49], [-5.75, -3.64, 14.15], [-7.66, -0.61, 14.15], [-3.83, -2.29, 14.8], [-5.75, -3.78, 16.58], [-7.66, -2.43, 17.23], [-5.75, -5.45, 17.23], [-5.75, -1.07, 17.89], [-7.72, -2.52, 19.67], [-5.77, -1.27, 20.27], [-7.7, -4.18, 20.32], [-3.86, -5.9, 21.08], [-5.79, -0.86, 22.62], [-7.71, -5.78, 23.4], [-6.08, -1.93, 24.17], [-5.68, -4.7, 23.9], [-7.66, 4.65, 7.58], [-9.58, -6.26, 8.06], [-7.66, 2.96, 8.15], [-3.83, 1.24, 8.66], [-9.57, -6.25, 10.41], [-7.66, 1.18, 11.05], [-5.74, 4.19, 11.08], [-5.75, 2.51, 11.72], [-7.66, 1.06, 13.49], [-5.75, 2.42, 14.15], [-7.66, 5.44, 14.15], [-7.66, -8.34, 14.8], [-5.75, 2.28, 16.58], [-7.66, 3.63, 17.23], [-5.75, 0.6, 17.23], [-9.58, -7.13, 17.89], [-7.62, 3.63, 19.65], [-9.58, -7.15, 20.33], [-7.59, 1.92, 20.11], [-3.83, 0.17, 20.7], [-9.68, -7.19, 22.79], [-7.47, 0.74, 23.08], [-5.68, 3.43, 23.94], [-5.32, 1.58, 24.38], [-3.83, -1.4, 7.58], [-1.91, -0.2, 8.06], [-3.83, -3.09, 8.15], [-7.66, 1.24, 8.66], [-1.91, -0.2, 10.41], [-3.83, -4.87, 11.05], [-1.91, -1.87, 11.08], [-1.92, -3.55, 11.72], [-3.83, -4.99, 13.49], [-1.92, -3.64, 14.15], [-3.83, -0.61, 14.15], [-7.66, 3.77, 14.8], [-1.92, -3.78, 16.58], [-3.83, -2.43, 17.23], [-1.92, -5.45, 17.23], [-1.92, -1.07, 17.89], [-3.81, -2.59, 19.67], [-1.92, -1.24, 20.27], [-3.83, -4.25, 20.34], [-7.59, 0.26, 20.75], [-1.98, -1.18, 22.72], [-3.82, -6.05, 23.48], [-2.55, -2.08, 24.35], [-9.06, 1.6, 24.81], [-7.66, -7.46, 7.58], [-5.74, -6.26, 8.06], [-3.83, 2.96, 8.15], [-3.83, -10.87, 8.66], [-5.74, -6.25, 10.41], [-3.83, 1.18, 11.05], [-5.74, -7.92, 11.08], [-5.75, -9.6, 11.72], [-3.83, 1.06, 13.49], [-5.75, -9.69, 14.15], [-7.66, -6.67, 14.15], [-3.83, -8.34, 14.8], [-5.75, -9.83, 16.58], [-7.66, -8.48, 17.23], [-1.92, 0.6, 17.23], [-5.75, -7.13, 17.89], [-7.69, -8.5, 19.7], [-5.75, -7.21, 20.34], [-3.85, 1.88, 20.17], [-3.91, -11.87, 21.05], [-5.81, -7.28, 22.8], [-3.82, 0.31, 23.02], [-5.89, -8.78, 23.8], [-2.19, 1.59, 24.38], [-3.83, -7.46, 7.58], [-9.58, -0.2, 8.06], [-3.83, -9.14, 8.15], [-7.66, -4.81, 8.66], [-9.57, -0.2, 10.41], [-3.83, -10.93, 11.05], [-9.58, -1.87, 11.08], [-9.58, -3.55, 11.72], [-3.83, -11.04, 13.49], [-9.58, -3.64, 14.15], [-3.83, -6.67, 14.15], [-7.66, -2.29, 14.8], [-9.58, -3.78, 16.58], [-3.83, -8.48, 17.23], [-9.58, -5.45, 17.23], [-9.58, -1.07, 17.89], [-3.82, -8.53, 19.71], [-9.56, -1.1, 20.33], [-3.86, -10.2, 20.36], [-7.67, -5.84, 21.01], [-9.29, -0.78, 22.74], [-3.99, -11.97, 23.36], [-8.58, -1.77, 24.18], [-9.61, -4.98, 24.88], [-6.48, -7.55, 35.62], [-5.28, 3.8, 35.36], [-8.63, -6.79, 33.27], [-6.96, -9.07, 33.25], [-6.48, -7.55, 30.9], [-5.28, 3.8, 30.9], [-8.6, -6.81, 28.64], [-6.94, -9.05, 28.55], [-6.38, -7.48, 26.31], [-5.24, 3.84, 26.49], [-10.79, -6.04, 35.62], [-1.93, -0.74, 35.36], [-1.45, 0.77, 33.27], [-7.44, 4.55, 33.25], [-10.79, -6.04, 30.9], [-1.93, -0.74, 30.9], [-1.49, 0.79, 28.56], [-7.43, 4.53, 28.62], [-10.72, -6.14, 26.38], [-1.86, -0.78, 26.43], [-3.61, 1.53, 35.62], [-6.24, 0.77, 35.36], [-5.76, 2.29, 33.27], [-4.09, 0.01, 33.25], [-3.61, 1.53, 30.9], [-6.24, 0.77, 30.9], [-5.75, 2.27, 28.55], [-4.09, 0.04, 28.57], [-3.64, 1.66, 26.03], [-6.22, 0.85, 26.36], [-7.92, 3.04, 35.62], [-2.89, -3.77, 35.36], [-2.41, -2.25, 33.27], [-8.4, 1.53, 33.25], [-7.92, 3.04, 30.9], [-2.89, -3.77, 30.9], [-2.37, -2.27, 28.54], [-8.41, 1.51, 28.52], [-7.93, 2.98, 26.08], [-2.95, -3.74, 26.32], [-4.57, -1.5, 35.62], [-7.2, -2.26, 35.36], [-6.72, -0.74, 33.27], [-5.04, -3.02, 33.25], [-4.56, -1.5, 30.9], [-7.2, -2.26, 30.9], [-6.74, -0.74, 28.58], [-5.04, -2.98, 28.55], [-4.53, -1.45, 26.32], [-7.27, -2.23, 26.34], [-8.88, 0.02, 35.62], [-3.85, -6.8, 35.36], [-3.37, -5.28, 33.27], [-9.35, -1.5, 33.25], [-8.88, 0.01, 30.9], [-3.85, -6.8, 30.9], [-3.43, -5.27, 28.53], [-9.36, -1.52, 28.58], [-8.93, -0.02, 26.24], [-3.83, -6.82, 26.4], [-5.52, -4.52, 35.62], [-8.16, -5.28, 35.36], [-7.68, -3.77, 33.27], [-6.0, -6.04, 33.25], [-5.52, -4.53, 30.9], [-8.16, -5.28, 30.9], [-7.66, -3.76, 28.54], [-6.0, -6.04, 28.58], [-5.6, -4.36, 25.87], [-8.06, -5.34, 26.45], [-9.83, -3.01, 35.62], [-4.8, -9.82, 35.36], [-4.32, -8.31, 33.27], [-10.31, -4.53, 33.25], [-9.83, -3.01, 30.9], [-4.8, -9.82, 30.9], [-4.28, -8.32, 28.55], [-10.32, -4.54, 28.55], [-9.88, -3.17, 26.06], [-4.78, -9.95, 26.34]], "relaxed_positions_A": [[-7.66, -1.4, 7.58], [-5.74, -0.2, 8.06], [-7.66, -3.09, 8.15], [-3.83, -4.81, 8.66], [-5.74, -0.2, 10.41], [-7.66, -4.87, 11.05], [-5.74, -1.87, 11.08], [-5.75, -3.55, 11.72], [-7.66, -4.99, 13.49], [-5.75, -3.64, 14.15], [-7.66, -0.61, 14.15], [-3.83, -2.29, 14.8], [-5.75, -3.78, 16.58], [-7.66, -2.43, 17.23], [-5.75, -5.45, 17.23], [-5.75, -1.07, 17.89], [-7.72, -2.6, 19.66], [-5.76, -1.35, 20.31], [-7.7, -4.27, 20.28], [-3.85, -5.95, 21.05], [-5.76, -1.06, 22.65], [-7.71, -5.88, 23.43], [-6.08, -2.24, 24.14], [-5.7, -4.73, 23.92], [-7.66, 4.65, 7.58], [-9.58, -6.26, 8.06], [-7.66, 2.96, 8.15], [-3.83, 1.24, 8.66], [-9.57, -6.25, 10.41], [-7.66, 1.18, 11.05], [-5.74, 4.19, 11.08], [-5.75, 2.51, 11.72], [-7.66, 1.06, 13.49], [-5.75, 2.42, 14.15], [-7.66, 5.44, 14.15], [-7.66, -8.34, 14.8], [-5.75, 2.28, 16.58], [-7.66, 3.63, 17.23], [-5.75, 0.6, 17.23], [-9.58, -7.13, 17.89], [-7.62, 3.53, 19.64], [-9.58, -7.25, 20.38], [-7.57, 1.83, 20.15], [-3.82, 0.09, 20.71], [-9.68, -7.29, 22.75], [-7.42, 0.57, 23.2], [-5.58, 3.36, 24.01], [-5.34, 1.38, 24.38], [-3.83, -1.4, 7.58], [-1.91, -0.2, 8.06], [-3.83, -3.09, 8.15], [-7.66, 1.24, 8.66], [-1.91, -0.2, 10.41], [-3.83, -4.87, 11.05], [-1.91, -1.87, 11.08], [-1.92, -3.55, 11.72], [-3.83, -4.99, 13.49], [-1.92, -3.64, 14.15], [-3.83, -0.61, 14.15], [-7.66, 3.77, 14.8], [-1.92, -3.78, 16.58], [-3.83, -2.43, 17.23], [-1.92, -5.45, 17.23], [-1.92, -1.07, 17.89], [-3.81, -2.67, 19.65], [-1.9, -1.31, 20.31], [-3.83, -4.33, 20.31], [-7.56, 0.19, 20.8], [-1.95, -1.32, 22.71], [-3.82, -6.07, 23.52], [-2.59, -2.21, 24.37], [-9.14, 1.54, 24.87], [-7.66, -7.46, 7.58], [-5.74, -6.26, 8.06], [-3.83, 2.96, 8.15], [-3.83, -10.87, 8.66], [-5.74, -6.25, 10.41], [-3.83, 1.18, 11.05], [-5.74, -7.92, 11.08], [-5.75, -9.6, 11.72], [-3.83, 1.06, 13.49], [-5.75, -9.69, 14.15], [-7.66, -6.67, 14.15], [-3.83, -8.34, 14.8], [-5.75, -9.83, 16.58], [-7.66, -8.48, 17.23], [-1.92, 0.6, 17.23], [-5.75, -7.13, 17.89], [-7.68, -8.6, 19.68], [-5.75, -7.29, 20.39], [-3.84, 1.79, 20.16], [-3.9, -11.93, 21.04], [-5.79, -7.36, 22.82], [-3.8, 0.18, 23.08], [-5.92, -8.91, 23.73], [-2.2, 1.51, 24.4], [-3.83, -7.46, 7.58], [-9.58, -0.2, 8.06], [-3.83, -9.14, 8.15], [-7.66, -4.81, 8.66], [-9.57, -0.2, 10.41], [-3.83, -10.93, 11.05], [-9.58, -1.87, 11.08], [-9.58, -3.55, 11.72], [-3.83, -11.04, 13.49], [-9.58, -3.64, 14.15], [-3.83, -6.67, 14.15], [-7.66, -2.29, 14.8], [-9.58, -3.78, 16.58], [-3.83, -8.48, 17.23], [-9.58, -5.45, 17.23], [-9.58, -1.07, 17.89], [-3.81, -8.62, 19.7], [-9.55, -1.16, 20.38], [-3.86, -10.28, 20.35], [-7.66, -5.9, 21.0], [-9.31, -0.9, 22.75], [-3.98, -12.1, 23.4], [-8.62, -1.89, 24.22], [-9.61, -5.08, 24.94], [-6.53, -7.65, 35.67], [-5.33, 3.69, 35.4], [-8.68, -6.9, 33.31], [-7.0, -9.17, 33.29], [-6.52, -7.66, 30.94], [-5.33, 3.69, 30.94], [-8.66, -6.9, 28.67], [-6.98, -9.16, 28.62], [-6.47, -7.6, 26.36], [-5.31, 3.73, 26.52], [-10.84, -6.14, 35.67], [-1.97, -0.85, 35.4], [-1.49, 0.67, 33.31], [-7.48, 4.45, 33.29], [-10.84, -6.14, 30.94], [-1.97, -0.85, 30.94], [-1.53, 0.68, 28.62], [-7.48, 4.42, 28.67], [-10.78, -6.24, 26.4], [-1.92, -0.88, 26.46], [-3.65, 1.43, 35.67], [-6.29, 0.67, 35.4], [-5.8, 2.18, 33.31], [-4.13, -0.09, 33.29], [-3.65, 1.42, 30.94], [-6.28, 0.67, 30.94], [-5.8, 2.17, 28.62], [-4.14, -0.07, 28.63], [-3.68, 1.55, 26.06], [-6.27, 0.77, 26.41], [-7.96, 2.94, 35.67], [-2.93, -3.87, 35.4], [-2.45, -2.36, 33.31], [-8.44, 1.42, 33.29], [-7.96, 2.94, 30.94], [-2.93, -3.87, 30.94], [-2.43, -2.37, 28.58], [-8.44, 1.4, 28.6], [-7.95, 2.89, 26.14], [-3.02, -3.85, 26.35], [-4.61, -1.6, 35.67], [-7.24, -2.36, 35.4], [-6.76, -0.84, 33.31], [-5.09, -3.12, 33.29], [-4.61, -1.6, 30.94], [-7.24, -2.36, 30.94], [-6.78, -0.85, 28.62], [-5.09, -3.09, 28.61], [-4.59, -1.56, 26.35], [-7.29, -2.33, 26.36], [-8.92, -0.09, 35.67], [-3.89, -6.9, 35.4], [-3.41, -5.38, 33.31], [-9.4, -1.61, 33.29], [-8.92, -0.09, 30.94], [-3.89, -6.9, 30.94], [-3.45, -5.37, 28.59], [-9.39, -1.63, 28.63], [-8.95, -0.11, 26.28], [-3.88, -6.93, 26.44], [-5.57, -4.63, 35.67], [-8.2, -5.39, 35.4], [-7.72, -3.87, 33.31], [-6.05, -6.15, 33.29], [-5.57, -4.63, 30.94], [-8.2, -5.39, 30.94], [-7.71, -3.87, 28.58], [-6.04, -6.13, 28.64], [-5.63, -4.52, 25.95], [-8.07, -5.47, 26.47], [-9.88, -3.11, 35.67], [-4.85, -9.93, 35.4], [-4.37, -8.41, 33.31], [-10.36, -4.63, 33.29], [-9.88, -3.12, 30.94], [-4.85, -9.93, 30.94], [-4.34, -8.42, 28.6], [-10.37, -4.62, 28.62], [-9.93, -3.27, 26.12], [-4.81, -10.08, 26.37]], "largest_force_eV_per_A": 0.092}, "notes_on_the_results": {"warnings": ["The joined cell has rearranged, moving an atom of Cu in LaCuO₂ by 1.7 Å, and another search could end elsewhere.", "The crystals have begun to react or mix, and the values include that. These atoms have lost at least half of their shortest bonds to their own crystal, and are bonded to the other: 3 Cu of LaCuO₂ (from O to Ru) and 3 O of LaCuO₂ (from Cu to Zr)."]}, "run_times": ["structure search with the learned potential PET-MAD and D3 (200 atoms): 370 s on 16 vCPUs (AMD EPYC).", "r²SCAN+rVV10 potentials and edges of a bulk crystal in our DFT code (4 atoms): 9 s on 16 vCPUs (Intel Xeon).", "HSE06 band edges of a bulk crystal in our DFT code (4 atoms): 7 s on 16 vCPUs (AMD EPYC).", "r²SCAN+rVV10 relaxation of a slab in our DFT code, 3 runs (80 to 200 atoms): 140 to 2,546 s each on 16 vCPUs (AMD EPYC).", "r²SCAN+rVV10 single point of a slab in our DFT code (200 atoms): 363 s on 60 vCPUs (AMD EPYC).", "r²SCAN+rVV10 single point of a slab in our DFT code, 2 runs (80 to 120 atoms): 150 to 355 s each on 16 vCPUs (AMD EPYC)."]}